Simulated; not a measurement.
{"formula": "Sc2AuGa3", "space_group": "Pmm2", "property": "orbital make-up of the electronic states", "method": {"name": "r²SCAN, with Löwdin's projections of the states", "program": "our DFT code", "known_error": "In our tests on 61 crystals, our DFT code and VASP agreed within 0.05 eV on a centre and 1 point on a share nine times in ten, but another choice of orbitals often changes a share by 10 to 60% of itself, and typically moves a centre by 0.1 eV, or by 0.3 for an early metal's d and 0.7 for a metal's p."}, "notes": ["Our DFT code projects the states on free atoms' orbitals, made orthogonal by Löwdin's method, and our own script averages over energy, so counts and shares are approximate.", "A shell's centre is the mean energy of the middle 80% of its filled states, over all its element's atoms, and its marks are the means around their 10% and 90% points. Its count includes its share of the bonds, so a formally empty shell has one too.", "Energies are from the Fermi level, and states are counted down to −12 eV, or −17 for Sc 3d, Ga 4s and Ga 4p. A shell may have gaps between its marks, so its centre is a mean and needn't be a level. Weight in a distant band can pull a mark far out, and the centre too.", "Densities of states are of both spins, and are converged to about 5%, except beside narrow peaks and in dips. Those at the Fermi level are averaged over about 0.1 eV, so beside a steep edge they take in its tail.", "The rest of the states lies in shells that aren't named, such as most elements' outer s, or in no orbital, as between the atoms. Most metals' empty p shells aren't projected on, so their neighbours' counts and shares take in part of that weight.", "The d shell of Sc is wide enough to take in part of the neighbours' states, so its weight in the filled states and at the Fermi level can be too high.", "These states are calculated without spin–orbit coupling, which would split Au 5d."], "caution": "The crystal's structure or ground state is in some doubt; see the notes after the results.", "values": {"filled_shells": {"Sc 3d": {"electrons_per_atom": 1.9, "centre_eV": -1.99, "lower_mark_eV": -6.4, "upper_mark_eV": -0.2}, "Au 5d": {"electrons_per_atom": 9.5, "centre_eV": -5.39, "lower_mark_eV": -6.3, "upper_mark_eV": -4.0}, "Ga 4s": {"electrons_per_atom": 1.1, "centre_eV": -7.12, "lower_mark_eV": -9.7, "upper_mark_eV": -2.7}, "Ga 4p": {"electrons_per_atom": 2.4, "centre_eV": -3.34, "lower_mark_eV": -7.6, "upper_mark_eV": -0.8}}, "states_at_the_fermi_level_per_eV_per_atom": 0.51, "mean_states_per_eV_per_atom_in_ranges_from_the_fermi_level": {"−1.5 to 0 eV": 0.45, "−0.3 to 0 eV": 0.54, "0 to 0.3 eV": 0.46, "0 to 1.5 eV": 0.46}, "shares_at_the_fermi_level_percent": {"Sc 3d": 62, "Ga 4p": 24, "Au 5d": 3, "Ga 4s": 3, "the rest": 8}, "states_at_the_fermi_level_per_eV_per_atom_of_its_element": {"Sc 3d": 0.95, "Au 5d": 0.099, "Ga 4s": 0.029, "Ga 4p": 0.24}}, "structure": {"cell": {"a": 3.271, "b": 4.373, "c": 7.523}, "sites": [["Sc", "1a", 0, 0, 0], ["Sc", "1b", 0, 0.5, 0.4927], ["Au", "1c", 0.5, 0, 0.6634], ["Ga", "1c", 0.5, 0, 0.3269], ["Ga", "1d", 0.5, 0.5, 0.163], ["Ga", "1d", 0.5, 0.5, 0.8323]], "relaxed_in": "r²SCAN", "starting_structure": "a guess, made by putting other elements into another crystal's structure, and relaxing or resizing it with learned potentials"}, "ground_state": {"method": "r²SCAN", "program": "our DFT code", "energy_above_hull_meV_per_atom": 32, "magnetic_order": "ferromagnetic", "kind_of_order_is_decided_in_this_method": false}, "notes_on_the_results": {"notes": ["Within 1.5 eV of the Fermi level the density of states, per eV and atom and averaged over about 0.1 eV, is highest (0.83) at the upper end of that range. Within 1.5 eV of the Fermi level it is lowest (0.37) at +0.50 eV.", "The remaining notes are on the crystal's structure and ground state.", "The crystal lies 32 meV per atom above another structure of this formula, one built by analogy with a form of Lu₂CuGa₃, in space group P3m1.", "DFT often gives a metal weak moments that the real one lacks, so this one's may not be real."]}, "run_times": {"this_property": ["Our DFT code, r²SCAN single point with density of states (6 atoms, 440 k-points, 2,700-point k-mesh for the density of states, spin-polarised): 63 s on 16 vCPUs (AMD EPYC)."]}}